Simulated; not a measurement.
{"material": "Pmc2₁ AlGaN₂(010) [wurtzite (10-10)] on P4₂/mnm ZnF₂(110)", "family": "junctions of semiconductors and insulators", "design": {"substrate": "ZnF2", "film": "AlGaN2", "fit": 1}, "method": "One abrupt interface between two stoichiometric slabs in vacuum, at 0 K, with the film strained to the substrate. Indices are on the axes of each space group's standard setting. Each crystal was relaxed beforehand in r²SCAN+rVV10 in VASP. The learned potential PET-MAD ranked its faces and endings, and with D3 chose the arrangement, and but for magnetic metals and some other magnets set the film's thinning and inner displacements and each slab's far face, which DFT holds as they are. r²SCAN+rVV10 in our DFT code (PAW, 480 eV, dipole correction) relaxed up to 6 Å on each side of the interface, and the same atoms of each slab alone, for up to three pairs of endings. The values are those of the pair with the highest work of separation less the cost of its two cuts, which is the potential's less what the bare slabs gain in DFT. Band edges are those of the unstrained bulk crystals in HSE06, plus any spin–orbit shift from r²SCAN in VASP, lined up by the atoms' potentials in each slab's middle, and followed to the interface along any field there.", "check_against_measurements": {"summary": "The valence offsets were compared with published measurements on 103 pairs, whatever face was measured, and the conduction offsets on 40, many of them derived from measured gaps. They were 0.91 and 0.93 eV off (root mean square). Half of the valence offsets were within 0.38 eV, but 19 missed by over 1 eV, and the worst by 3.9 eV. Sorted afterwards, those with a face that is said to be made neutral by a partly filled plane, or with a warning of a field, did no better than predicting no change, and those with a gap of over 6 eV were about 1.2 eV off. The work and the dipole are unchecked. About a fifth of the library was added after this comparison: most of its magnets, ordered alloys and semimetals, every crystal of over 24 atoms, and those with Pr, Nd or a noble gas.", "properties": {"valence offset": {"bar": "missed, with a mean error in a change of 0.92 eV, against a bar of 0.35 and 1.76 for predicting no change", "least_change_taken_as_resolved": "0.95 eV"}, "conduction offset": {"bar": "missed, with a mean error in a change of 0.70 eV, against a bar of 0.35 and 1.42 for predicting no change", "least_change_taken_as_resolved": "0.95 eV"}}}, "warnings": ["Under this face, AlGaN₂'s ordered cell has planes with unlike shares of Ga and Al, where a random alloy's are alike. So its bare levels and the values belong to this ordering and ending, and needn't be the alloy's.", "AlGaN₂ is a small ordered cell, which stands for a crystal whose mixed atoms are usually disordered. Its gap and band edges may differ from a random one's by a few tenths of an eV.", "Nothing tests how far the two crystals would react in time, or whether this interface could be grown. Other faces, endings or oxygen contents can give very different values."], "caution": "Some of these results are doubtful; see the notes after them.", "substrate": {"formula": "ZnF2", "space_group": "P4_2/mnm", "lattice_lengths_A": [4.683, 4.683, 3.132], "face": "(110)", "cells_in_the_ending": 1, "outer_planes_before_relaxing": "F, Zn₂F₂ at 1.3 Å, F at 2.6 Å", "on_the_relaxed_bare_face": "each element's outermost atom lies at a depth of 0.0 Å for F and 1.1 Å for Zn", "hse06_gap_eV": 6.15, "r2scan_rvv10_gap_without_spin_orbit_coupling_eV": 4.2, "spin_orbit_coupling_included": true, "bare_ionisation_energy_eV": 10.37, "bare_electron_affinity_eV": 4.21}, "film": {"formula": "AlGaN2", "space_group": "Pmc2_1", "lattice_lengths_A": [3.141, 5.435, 5.088], "face": "(010)", "cells_in_the_ending": 1, "outer_planes_before_relaxing": "GaN, AlN at 0.9 Å, AlN at 2.7 Å", "on_the_relaxed_bare_face": "each element's outermost atom lies at a depth of 0.0 Å for N, 0.2 Å for Ga and 0.8 Å for Al", "note": "The lattice lengths are the unstrained crystal's, and the bare levels the strained film's.", "hse06_gap_eV": 4.39, "r2scan_rvv10_gap_without_spin_orbit_coupling_eV": 3.55, "spin_orbit_coupling_included": true, "bare_ionisation_energy_eV": 6.79, "bare_electron_affinity_eV": 2.4}, "fit": "4 cells of AlGaN₂(010) on 3 of ZnF₂(110), with [100] along [001], in 62.2 Å² and 236 atoms; the film is strained by −0.3% and −2.4% in the plane and +0.9% along its normal", "values": {"valence_offset_eV": 2.29, "conduction_offset_eV": 0.52, "work_of_separation_J_per_m2": 1.49, "shortest_distance_across_A": 1.89, "interface_dipole_eV": -1.29, "alignment": "staggered (type II), with the lower conduction edge in ZnF₂ and the higher valence edge in AlGaN₂"}, "standard_errors": {}, "definitions": {"valence_offset_eV": "The film's valence edge less the substrate's.", "conduction_offset_eV": "The film's conduction edge less the substrate's.", "work_of_separation_J_per_m2": "The energy to part the interface into two relaxed slabs, with the film still strained.", "shortest_distance_across_A": "The shortest distance between an atom of the substrate and one of the film.", "interface_dipole_eV": "How far joining raises the film's levels against the substrate's, from where a common vacuum level puts them."}, "search": ["the learned potential PET-MAD, with D3's dispersion, relaxed 32 placings, and has a work of separation of 1.47 J/m² for this one", "ZnF₂ ends, before relaxing and in one cell of its face, in F, Zn₂F₂ at 1.3 Å, F at 2.6 Å", "AlGaN₂ ends, before relaxing and in one cell of its face, in GaN, AlN at 0.9 Å, AlN at 2.7 Å", "AlGaN₂'s indices are on its ordered cell's axes, and its (010) is the (10-10) face of its parent wurtzite"], "other_endings": [], "bonding": "shortest distance across 1.89 Å (Ga–F, the film's atom first); contacts within 1.17 times their covalent radii and 0.7 Å of both atoms' shortest: Ga–F 6.4 per nm² at 1.89–1.91 Å, N–Zn 4.8 per nm² at 1.95–2.04 Å", "structure": {"cell_A": [[3.132, 0.0, 0.0], [0.0, 19.868, 0.0], [0.0, 0.0, 56.0]], "symbols": "F Zn Zn F F F F Zn Zn F F F F Zn Zn F F F F Zn Zn F F F F Zn Zn F F F F Zn Zn F F F F Zn Zn F F F F Zn Zn F F F F Zn Zn F F F F Zn Zn F F F F Zn Zn F F F F Zn Zn F F F F Zn Zn F F F F Zn Zn F F F F Zn Zn F F F F Zn Zn F F F F Zn Zn F F F F Zn Zn F F F Ga N Al N N Al N Ga Ga N Al N N Al N Ga Ga N Al N N Al N Ga Ga N Al N N Al N Ga Ga N Al N N Al N Ga Ga N Al N N Al N Ga Ga N Al N N Al N Ga Ga N Al N N Al N Ga Ga N Al N N Al N Ga Ga N Al N N Al N Ga Ga N Al N N Al N Ga Ga N Al N N Al N Ga Ga N Al N N Al N Ga Ga N Al N N Al N Ga Ga N Al N N Al N Ga Ga N Al N N Al N Ga", "substrate_atoms": 108, "positions_from_the_learned_potential_A": [[0.0, 19.87, 7.55], [0.0, 3.31, 8.92], [1.57, 0.0, 8.69], [1.57, 2.09, 8.71], [1.57, 4.54, 8.72], [3.13, 0.01, 10.12], [0.0, 3.31, 10.89], [0.0, 19.87, 12.12], [1.57, 3.31, 12.2], [1.57, 5.31, 12.16], [1.57, 1.31, 12.17], [0.0, 3.31, 13.47], [0.0, 0.0, 14.16], [0.0, 3.31, 15.47], [1.57, 0.0, 15.47], [1.57, 2.01, 15.47], [1.57, 4.62, 15.47], [0.0, 0.0, 16.78], [0.0, 3.31, 17.48], [0.0, 0.0, 18.78], [1.57, 3.31, 18.78], [1.57, 5.32, 18.78], [1.57, 1.31, 18.78], [0.0, 3.31, 20.09], [0.0, 0.0, 20.79], [0.0, 3.27, 22.08], [1.54, 19.86, 22.2], [1.56, 2.02, 22.22], [1.58, 4.57, 22.05], [3.09, 19.82, 23.48], [3.12, 3.5, 24.16], [3.02, 0.32, 26.16], [1.54, 3.5, 25.4], [1.69, 5.48, 25.58], [1.47, 1.49, 25.58], [3.05, 3.11, 26.78], [0.0, 6.62, 7.55], [0.0, 9.94, 8.92], [1.57, 6.63, 8.69], [1.57, 8.71, 8.71], [1.57, 11.16, 8.72], [3.13, 6.63, 10.12], [0.0, 9.93, 10.89], [0.0, 6.62, 12.12], [1.57, 9.93, 12.2], [1.57, 11.94, 12.16], [1.57, 7.93, 12.17], [0.0, 9.93, 13.47], [0.0, 6.62, 14.16], [0.0, 9.93, 15.47], [1.57, 6.62, 15.47], [1.57, 8.63, 15.47], [1.57, 11.24, 15.47], [0.0, 6.62, 16.78], [0.0, 9.93, 17.48], [0.0, 6.62, 18.78], [1.57, 9.93, 18.78], [1.57, 11.94, 18.78], [1.57, 7.93, 18.78], [0.0, 9.93, 20.09], [0.0, 6.62, 20.79], [3.13, 9.92, 22.06], [1.6, 6.57, 22.03], [1.57, 8.62, 22.18], [1.56, 11.11, 22.28], [0.06, 6.43, 23.3], [0.94, 10.38, 25.59], [0.26, 6.82, 25.2], [2.5, 9.73, 26.46], [2.82, 12.64, 26.75], [1.87, 8.07, 24.96], [0.16, 7.79, 26.96], [0.0, 13.24, 7.55], [0.0, 16.56, 8.92], [1.57, 13.25, 8.69], [1.57, 15.33, 8.71], [1.57, 17.79, 8.72], [3.13, 13.25, 10.12], [0.0, 16.55, 10.89], [0.0, 13.24, 12.12], [1.57, 16.56, 12.2], [1.57, 18.56, 12.16], [1.57, 14.55, 12.17], [0.0, 16.56, 13.47], [0.0, 13.25, 14.16], [0.0, 16.56, 15.47], [1.57, 13.25, 15.47], [1.57, 15.25, 15.47], [1.57, 17.86, 15.47], [0.0, 13.25, 16.78], [0.0, 16.56, 17.48], [0.0, 13.25, 18.78], [1.57, 16.56, 18.78], [1.57, 18.56, 18.78], [1.57, 14.55, 18.78], [0.0, 16.56, 20.09], [0.0, 13.25, 20.79], [3.09, 16.55, 22.02], [1.54, 13.26, 22.21], [1.52, 15.3, 22.17], [1.52, 17.84, 22.15], [3.1, 13.25, 23.39], [3.03, 16.75, 24.07], [2.98, 14.55, 26.63], [1.46, 17.12, 25.13], [1.44, 18.94, 25.72], [1.41, 15.09, 25.6], [3.0, 17.15, 26.63], [2.92, 14.45, 48.23], [2.92, 12.66, 48.45], [1.35, 12.13, 47.66], [1.35, 10.27, 47.54], [1.35, 12.74, 45.81], [1.35, 14.6, 45.72], [2.92, 10.2, 44.88], [2.92, 12.15, 44.86], [2.92, 14.62, 43.02], [2.92, 12.68, 42.99], [1.35, 12.13, 42.1], [1.35, 10.25, 42.06], [1.35, 12.73, 40.33], [1.35, 14.61, 40.29], [2.92, 10.19, 39.4], [2.92, 12.14, 39.37], [2.92, 14.62, 37.53], [2.92, 12.68, 37.5], [1.35, 12.13, 36.62], [1.35, 10.25, 36.58], [1.35, 12.73, 34.84], [1.35, 14.61, 34.8], [2.92, 10.19, 33.92], [2.92, 12.14, 33.88], [2.92, 14.64, 32.05], [2.9, 12.7, 32.03], [1.33, 12.12, 31.17], [1.32, 10.26, 31.1], [1.32, 12.72, 29.38], [1.35, 14.58, 29.35], [2.84, 10.15, 28.42], [2.88, 12.02, 28.53], [2.92, 9.48, 48.23], [2.92, 7.69, 48.45], [1.35, 7.17, 47.66], [1.35, 5.3, 47.54], [1.35, 7.77, 45.81], [1.35, 9.63, 45.72], [2.92, 5.23, 44.88], [2.92, 7.18, 44.86], [2.92, 9.65, 43.02], [2.92, 7.71, 42.99], [1.35, 7.16, 42.1], [1.35, 5.28, 42.06], [1.35, 7.77, 40.33], [1.35, 9.64, 40.29], [2.92, 5.23, 39.4], [2.92, 7.17, 39.37], [2.92, 9.65, 37.53], [2.92, 7.71, 37.5], [1.35, 7.16, 36.62], [1.35, 5.28, 36.58], [1.35, 7.77, 34.84], [1.35, 9.64, 34.8], [2.92, 5.23, 33.92], [2.92, 7.17, 33.88], [2.89, 9.64, 32.05], [2.92, 7.72, 32.06], [1.36, 7.13, 31.21], [1.36, 5.26, 31.17], [1.36, 7.78, 29.46], [1.29, 9.61, 29.3], [2.93, 5.22, 28.6], [2.93, 7.03, 28.66], [2.92, 4.51, 48.23], [2.92, 2.72, 48.45], [1.35, 2.2, 47.66], [1.35, 0.34, 47.54], [1.35, 2.8, 45.81], [1.35, 4.67, 45.72], [2.92, 0.27, 44.88], [2.92, 2.21, 44.86], [2.92, 4.69, 43.02], [2.92, 2.75, 42.99], [1.35, 2.19, 42.1], [1.35, 0.32, 42.06], [1.35, 2.8, 40.33], [1.35, 4.67, 40.29], [2.92, 0.26, 39.4], [2.92, 2.2, 39.37], [2.92, 4.69, 37.53], [2.92, 2.75, 37.5], [1.35, 2.19, 36.62], [1.35, 0.32, 36.58], [1.35, 2.8, 34.84], [1.35, 4.67, 34.8], [2.92, 0.26, 33.92], [2.92, 2.2, 33.88], [2.92, 4.66, 32.06], [2.93, 2.71, 32.03], [1.37, 2.18, 31.14], [1.37, 0.31, 31.0], [1.38, 2.81, 29.38], [1.36, 4.7, 29.33], [2.95, 0.34, 28.22], [2.95, 2.25, 28.49], [2.92, 19.42, 48.23], [2.92, 17.63, 48.45], [1.35, 17.1, 47.66], [1.35, 15.24, 47.54], [1.35, 17.7, 45.81], [1.35, 19.57, 45.72], [2.92, 15.17, 44.88], [2.92, 17.11, 44.86], [2.92, 19.59, 43.02], [2.92, 17.65, 42.99], [1.35, 17.09, 42.1], [1.35, 15.22, 42.06], [1.35, 17.7, 40.33], [1.35, 19.58, 40.29], [2.92, 15.16, 39.4], [2.92, 17.1, 39.37], [2.92, 19.59, 37.53], [2.92, 17.65, 37.5], [1.35, 17.09, 36.62], [1.35, 15.22, 36.58], [1.35, 17.7, 34.84], [1.35, 19.58, 34.8], [2.92, 15.16, 33.92], [2.92, 17.1, 33.88], [2.93, 19.61, 32.01], [2.93, 17.66, 32.01], [1.36, 17.14, 31.13], [1.35, 15.26, 31.1], [1.37, 17.75, 29.3], [1.38, 19.65, 29.13], [2.92, 15.12, 28.49], [2.94, 17.01, 28.53]], "relaxed_positions_A": [[0.0, 19.87, 7.55], [0.0, 3.31, 8.92], [1.57, 0.0, 8.69], [1.57, 2.09, 8.71], [1.57, 4.54, 8.72], [3.13, 0.01, 10.12], [0.0, 3.31, 10.89], [0.0, 19.87, 12.12], [1.57, 3.31, 12.2], [1.57, 5.31, 12.16], [1.57, 1.31, 12.17], [0.0, 3.31, 13.47], [0.0, 0.0, 14.16], [0.0, 3.31, 15.47], [1.57, 0.0, 15.47], [1.57, 2.01, 15.47], [1.57, 4.62, 15.47], [0.0, 0.0, 16.78], [0.0, 3.31, 17.48], [0.0, 0.0, 18.78], [1.57, 3.31, 18.78], [1.57, 5.32, 18.78], [1.57, 1.31, 18.78], [0.0, 3.31, 20.09], [0.0, 0.0, 20.79], [-0.01, 3.26, 22.09], [1.54, 19.86, 22.21], [1.55, 2.0, 22.2], [1.56, 4.54, 22.0], [3.09, 19.8, 23.47], [3.09, 3.45, 24.14], [3.03, 0.32, 26.2], [1.51, 3.47, 25.39], [1.58, 5.42, 25.59], [1.47, 1.47, 25.57], [3.05, 3.11, 26.78], [0.0, 6.62, 7.55], [0.0, 9.94, 8.92], [1.57, 6.63, 8.69], [1.57, 8.71, 8.71], [1.57, 11.16, 8.72], [3.13, 6.63, 10.12], [0.0, 9.93, 10.89], [0.0, 6.62, 12.12], [1.57, 9.93, 12.2], [1.57, 11.94, 12.16], [1.57, 7.93, 12.17], [0.0, 9.93, 13.47], [0.0, 6.62, 14.16], [0.0, 9.93, 15.47], [1.57, 6.62, 15.47], [1.57, 8.63, 15.47], [1.57, 11.24, 15.47], [0.0, 6.62, 16.78], [0.0, 9.93, 17.48], [0.0, 6.62, 18.78], [1.57, 9.93, 18.78], [1.57, 11.94, 18.78], [1.57, 7.93, 18.78], [0.0, 9.93, 20.09], [0.0, 6.62, 20.79], [3.13, 9.89, 22.06], [1.58, 6.54, 22.05], [1.56, 8.6, 22.14], [1.56, 11.1, 22.28], [0.02, 6.31, 23.27], [1.16, 10.38, 25.59], [0.08, 6.76, 25.19], [2.71, 9.85, 26.53], [2.87, 12.66, 26.79], [1.66, 7.91, 24.81], [-0.01, 7.84, 26.91], [0.0, 13.24, 7.55], [0.0, 16.56, 8.92], [1.57, 13.25, 8.69], [1.57, 15.33, 8.71], [1.57, 17.79, 8.72], [3.13, 13.25, 10.12], [0.0, 16.55, 10.89], [0.0, 13.24, 12.12], [1.57, 16.56, 12.2], [1.57, 18.56, 12.16], [1.57, 14.55, 12.17], [0.0, 16.56, 13.47], [0.0, 13.25, 14.16], [0.0, 16.56, 15.47], [1.57, 13.25, 15.47], [1.57, 15.25, 15.47], [1.57, 17.86, 15.47], [0.0, 13.25, 16.78], [0.0, 16.56, 17.48], [0.0, 13.25, 18.78], [1.57, 16.56, 18.78], [1.57, 18.56, 18.78], [1.57, 14.55, 18.78], [0.0, 16.56, 20.09], [0.0, 13.25, 20.79], [3.09, 16.54, 22.02], [1.55, 13.24, 22.22], [1.53, 15.29, 22.16], [1.52, 17.84, 22.12], [3.11, 13.24, 23.39], [3.04, 16.75, 24.07], [3.0, 14.58, 26.66], [1.47, 17.13, 25.13], [1.45, 18.94, 25.73], [1.43, 15.1, 25.61], [3.01, 17.14, 26.63], [2.94, 14.48, 48.25], [2.94, 12.69, 48.47], [1.37, 12.17, 47.68], [1.37, 10.31, 47.56], [1.37, 12.77, 45.84], [1.37, 14.64, 45.74], [2.94, 10.24, 44.9], [2.94, 12.18, 44.89], [2.94, 14.65, 43.04], [2.94, 12.71, 43.01], [1.37, 12.16, 42.13], [1.37, 10.29, 42.08], [1.37, 12.77, 40.35], [1.37, 14.64, 40.31], [2.94, 10.23, 39.42], [2.94, 12.17, 39.39], [2.94, 14.65, 37.56], [2.94, 12.71, 37.53], [1.37, 12.16, 36.64], [1.37, 10.29, 36.6], [1.37, 12.77, 34.86], [1.37, 14.64, 34.82], [2.94, 10.23, 33.94], [2.94, 12.17, 33.91], [2.94, 14.68, 32.08], [2.93, 12.74, 32.05], [1.36, 12.16, 31.2], [1.35, 10.31, 31.13], [1.35, 12.78, 29.42], [1.37, 14.63, 29.38], [2.9, 10.22, 28.47], [2.92, 12.08, 28.59], [2.94, 9.52, 48.25], [2.94, 7.73, 48.47], [1.37, 7.2, 47.68], [1.37, 5.34, 47.56], [1.37, 7.8, 45.84], [1.37, 9.67, 45.74], [2.94, 5.27, 44.9], [2.94, 7.22, 44.89], [2.94, 9.69, 43.04], [2.94, 7.75, 43.01], [1.37, 7.19, 42.13], [1.37, 5.32, 42.08], [1.37, 7.8, 40.35], [1.37, 9.68, 40.31], [2.94, 5.26, 39.42], [2.94, 7.2, 39.39], [2.94, 9.69, 37.56], [2.94, 7.75, 37.53], [1.37, 7.19, 36.64], [1.37, 5.32, 36.6], [1.37, 7.8, 34.86], [1.37, 9.68, 34.82], [2.94, 5.26, 33.94], [2.94, 7.2, 33.91], [2.92, 9.67, 32.07], [2.94, 7.75, 32.07], [1.37, 7.17, 31.21], [1.38, 5.3, 31.18], [1.38, 7.82, 29.45], [1.34, 9.66, 29.34], [2.95, 5.25, 28.59], [2.95, 7.07, 28.65], [2.94, 4.55, 48.25], [2.94, 2.76, 48.47], [1.37, 2.24, 47.68], [1.37, 0.37, 47.56], [1.37, 2.84, 45.84], [1.37, 4.7, 45.74], [2.94, 0.3, 44.9], [2.94, 2.25, 44.89], [2.94, 4.72, 43.04], [2.94, 2.78, 43.01], [1.37, 2.23, 42.13], [1.37, 0.35, 42.08], [1.37, 2.83, 40.35], [1.37, 4.71, 40.31], [2.94, 0.3, 39.42], [2.94, 2.24, 39.39], [2.94, 4.72, 37.56], [2.94, 2.78, 37.53], [1.37, 2.23, 36.64], [1.37, 0.35, 36.6], [1.37, 2.83, 34.86], [1.37, 4.71, 34.82], [2.94, 0.3, 33.94], [2.94, 2.24, 33.91], [2.94, 4.7, 32.08], [2.95, 2.75, 32.05], [1.38, 2.23, 31.16], [1.38, 0.35, 31.02], [1.4, 2.85, 29.39], [1.38, 4.74, 29.33], [2.96, 0.38, 28.24], [2.96, 2.3, 28.5], [2.94, 19.45, 48.25], [2.94, 17.66, 48.47], [1.37, 17.14, 47.68], [1.37, 15.27, 47.56], [1.37, 17.74, 45.84], [1.37, 19.6, 45.74], [2.94, 15.2, 44.9], [2.94, 17.15, 44.89], [2.94, 19.62, 43.04], [2.94, 17.68, 43.01], [1.37, 17.13, 42.13], [1.37, 15.25, 42.08], [1.37, 17.74, 40.35], [1.37, 19.61, 40.31], [2.94, 15.2, 39.42], [2.94, 17.14, 39.39], [2.94, 19.62, 37.56], [2.94, 17.68, 37.53], [1.37, 17.13, 36.64], [1.37, 15.25, 36.6], [1.37, 17.74, 34.86], [1.37, 19.61, 34.82], [2.94, 15.2, 33.94], [2.94, 17.14, 33.91], [2.95, 19.66, 32.03], [2.95, 17.71, 32.03], [1.38, 17.19, 31.16], [1.37, 15.31, 31.13], [1.39, 17.79, 29.31], [1.4, 19.7, 29.15], [2.94, 15.16, 28.52], [2.95, 17.05, 28.54]], "largest_force_eV_per_A": 0.073}, "notes_on_the_results": {"warnings": ["The joined cell has rearranged, moving an atom of F in ZnF₂ by 2.1 Å, and another search could end elsewhere.", "The crystals have begun to react or mix, and the values include that. These atoms have lost at least half of their shortest bonds to their own crystal, and are bonded to the other: 1 Zn of ZnF₂ (from F to N) and 1 F of ZnF₂ (from Zn to Ga)."]}, "run_times": ["structure search with the learned potential PET-MAD and D3 (236 atoms): 592 s on 16 vCPUs (Intel Xeon).", "r²SCAN+rVV10 potentials and edges of a bulk crystal in our DFT code, 2 runs (6 to 8 atoms): 5 s each on 16 vCPUs (AMD EPYC).", "HSE06 band edges of a bulk crystal in our DFT code, 2 runs (6 to 8 atoms): 7 s each on 16 vCPUs (AMD EPYC).", "r²SCAN+rVV10 relaxation of a slab in our DFT code, 3 runs (108 to 236 atoms): 84 to 1,903 s each on 16 vCPUs (AMD EPYC, Intel Xeon).", "r²SCAN+rVV10 single point of a slab in our DFT code (236 atoms): 142 s on 60 vCPUs (Intel Xeon).", "r²SCAN+rVV10 single point of a slab in our DFT code, 2 runs (108 to 128 atoms): 78 to 103 s each on 16 vCPUs (AMD EPYC)."]}